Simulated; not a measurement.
{"formula": "Nb2Ni9Ag", "space_group": "P4/mmm", "property": "plasma frequency and Fermi velocity", "method": {"name": "r²SCAN", "program": "The DFT code and BoltzTraP2 26.3.1", "known_error": "In our tests on 28 metals, its plasma frequencies missed the measured ones by 13% in the median and were mostly too high, most of all in the magnets Fe and FeSn, at 1.7 and 2.6 times the measured."}, "notes": ["BoltzTraP2 interpolated the bands from 525 irreducible k-points. The sums over the Fermi surface are at 300 K, without spin–orbit coupling. The plasma frequency is Drude's, unscreened. All electrons are taken to have one mean free path λ, which isn't calculated. Correlations that make electrons heavier are left out.", "These are the figures of the magnetic order that is given, and can change much with that order."], "caution": "The crystal's structure or ground state is in some doubt; see the notes after the results.", "structure": {"cell": {"a": 3.641, "c": 10.911}, "sites": [["Nb", "2g", 0, 0, 0.3279], ["Ni", "1c", 0.5, 0.5, 0], ["Ni", "2e", 0, 0.5, 0.5], ["Ni", "2h", 0.5, 0.5, 0.3375], ["Ni", "4i", 0, 0.5, 0.1725], ["Ag", "1a", 0, 0, 0]], "relaxed_in": "r²SCAN", "starting_structure": "a guess, made by putting other elements into a known structure and scaling its cell"}, "values": {"plasma_frequency_eV": 2.59, "rms_fermi_velocity_1e5_m_per_s": 3.49, "resistivity_times_mean_free_path_1e-16_ohm_m2": 27.6, "lowest_plasma_frequency_eV": 1.89, "highest_plasma_frequency_eV": 2.88, "resistivity_times_mean_free_path_along_best_axis_1e-16_ohm_m2": 21.8, "resistivity_times_mean_free_path_along_worst_axis_1e-16_ohm_m2": 58.3}, "ground_state": {"method": "r²SCAN", "program": "dft", "energy_above_hull_meV_per_atom": 78, "magnetic_order": "antiferromagnetic"}, "notes_on_the_results": {"notes": ["The plasma frequency is 2.88 eV in the ab plane and 1.89 along c, with a root mean square of 2.59. On their own k-mesh, these sums have 0.25 states per eV and atom at the Fermi level.", "The resistivity times λ is 21.8 × 10⁻¹⁶ Ω m² in the ab plane and 58.3 along c, with a harmonic mean of 27.6.", "The remaining notes are on the crystal's structure and ground state.", "Only some starts reach its moments, and DFT often gives such a metal moments that the real one lacks, so this one's may not be real."]}, "run_times": {"this_property": ["r²SCAN single point with band energies, 12 runs (24 atoms, 400 k-points, spin-polarised): from 53 s (bands at 30 k-points) to 2.5 min (bands at 175 k-points) on 16 vCPUs (AMD EPYC), summing to 22 min.", "BoltzTraP2, band interpolation and Boltzmann transport, 4 runs (24 atoms, 32 bands): from 5 s (30 irreducible k-points) to 17 s (525 irreducible k-points) on 4 vCPUs (Intel Xeon), summing to 35 s.", "Together these used 5.8 vCPU-hours."]}}